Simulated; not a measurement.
{"material": "P6₃/mmc V₂GaC(0001) on I4/mmm Ba₂ZrO₄(001)", "family": "metals on semiconductors and insulators", "design": {"substrate": "Ba2ZrO4", "film": "V2GaC", "fit": 1}, "method": "One abrupt interface between two stoichiometric slabs in vacuum, at 0 K, with the film strained to the substrate. Indices are on the axes of each space group's standard setting. Each crystal was relaxed beforehand in r²SCAN+rVV10 in VASP. The learned potential PET-MAD ranked its faces and endings, and with D3 chose the arrangement, and but for magnetic metals and some other magnets set the film's thinning and inner displacements and each slab's far face, which DFT holds as they are. r²SCAN+rVV10 in our DFT code (PAW, 480 eV, dipole correction) relaxed up to 6 Å on each side of the interface, and the same atoms of each slab alone, for up to three pairs of endings. The values are those of the pair with the highest work of separation less the cost of its two cuts, which is the potential's less what the bare slabs gain in DFT. Band edges are those of the unstrained bulk crystals in HSE06, plus any spin–orbit shift from r²SCAN in VASP, lined up by the atoms' potentials in each slab's middle, and followed to the interface along any field there.", "check_against_measurements": {"summary": "The barriers were compared with published measurements on 249 pairs, whatever face was measured and with a pair's two barriers related by its measured gap, and were 0.45 eV off for electrons and 0.53 for holes (root mean square), with the largest misses on wide gaps. Their differences between two substrates under one metal beat predicting none, though for electrons only narrowly without the gaps of over 5 eV, but those between two metals on one substrate didn't: they were 0.44 eV off against 0.38, though 70% of those measured at 0.2 eV or more had the right sign. The works were compared with those of 62 pairs, mostly from liquid drops on ceramics or glass and then raised by 28% (the median by which the solid metals' calculated surface energies exceed their liquids' measured surface tensions), and were 0.76 J/m² too high on average, most of all on nitrides, SiC and diamond, and their differences were worse than predicting none (1.04 against 0.54 J/m²). The dipole is unchecked. Where two metals' barriers were calculated to differ by 0.65 eV or more, the measured difference was typically a third of that, so a ranking of metals is the calculation's, and may not hold in real contacts. The 25 electron barriers that were calculated at 0.6 eV or less, with 1.5 eV or more for holes, were 0.5 eV too low on average. About a fifth of the library was added after this comparison: most of its magnets, ordered alloys and semimetals, every crystal of over 24 atoms, and those with Pr, Nd or a noble gas. Eleven electron barriers with those metals, seven of them Cr's, were then 0.77 eV off, or 0.43 without Cr on BN, which was 2.2 eV too low. Three more were stopped unfinished.", "properties": {"electron barrier": {"bar": "missed, with an error in a change of substrate of 0.63 eV, against a bar of 0.40 and 1.31 for predicting no change", "least_change_taken_as_resolved": "0.65 eV"}, "hole barrier": {"bar": "missed, with an error in a change of substrate of 0.80 eV, against a bar of 0.40 and 1.71 for predicting no change", "least_change_taken_as_resolved": "0.8 eV"}}, "failed": {"a barrier's change between two metals on one substrate": "an error of 0.44 eV, against a bar of 0.40 and 0.38 for predicting no change", "work of separation": "an error in a change of 1.04 J/m², against a bar of 0.45 and 0.54 for predicting no change"}}, "known_limit": "Against measurements of liquid metals on crystals with a gap, this method's works of separation did worse than predicting no change. They are those of ideal, clean faces, and can be many times the measured ones, above all on diamond, SiC and nitrides. Our DFT code often warns that a k-mesh, which is shifted off Γ, lacks the crystal's symmetry. For 107 bulk crystals with that warning, the HSE06 gaps were within 0.1 eV of VASP's. Its effect on the slabs is untested.", "warnings": ["Nothing tests how far the two crystals would react in time, or whether this interface could be grown. Other faces, endings or oxygen contents can give very different values."], "caution": "Some of these results are doubtful; see the notes after them.", "substrate": {"formula": "Ba2ZrO4", "space_group": "I4/mmm", "lattice_lengths_A": [4.182, 4.182, 13.431], "face": "(001)", "cells_in_the_ending": 1, "outer_planes_before_relaxing": "BaO, ZrO₂ at 2.1 Å", "on_the_relaxed_bare_face": "each element's outermost atom lies at a depth of 0.0 Å for O, 0.1 Å for Ba and 2.1 Å for Zr", "hse06_gap_eV": 4.61, "r2scan_rvv10_gap_without_spin_orbit_coupling_eV": 3.61, "spin_orbit_coupling_included": true, "bare_ionisation_energy_eV": 4.74, "bare_electron_affinity_eV": 0.13}, "film": {"formula": "V2GaC", "space_group": "P6_3/mmc", "lattice_lengths_A": [2.912, 2.912, 12.758], "face": "(0001)", "cells_in_the_ending": 1, "outer_planes_before_relaxing": "V, C at 1.1 Å, V at 2.2 Å", "on_the_relaxed_bare_face": "each element's outermost atom lies at a depth of 0.0 Å for V, 1.0 Å for C and 4.3 Å for Ga", "note": "The lattice lengths are the unstrained crystal's, and the bare levels the strained film's.", "bare_work_function_eV": 4.87}, "fit": "12 cells of V₂GaC(0001) on 5 of Ba₂ZrO₄(001), with [11-20] along [1-10], in 87.4 Å² and 201 atoms; the film is strained by +1.5% and −2.3% in the plane and +0.3% along its normal", "values": {"electron_barrier_eV": 0.16, "hole_barrier_eV": 4.45, "work_of_separation_J_per_m2": 1.04, "shortest_distance_across_A": 2.05, "interface_dipole_eV": 4.58}, "standard_errors": {}, "definitions": {"electron_barrier_eV": "The substrate's conduction edge less the Fermi level.", "hole_barrier_eV": "The Fermi level less the substrate's valence edge.", "work_of_separation_J_per_m2": "The energy to part the interface into two relaxed slabs, with the film still strained.", "shortest_distance_across_A": "The shortest distance between an atom of the substrate and one of the film.", "interface_dipole_eV": "How far joining raises the film's levels against the substrate's, from where a common vacuum level puts them."}, "search": ["the learned potential PET-MAD, with D3's dispersion, relaxed 32 placings of 2 pairs of endings, and has a work of separation of 1.40 J/m² for this one", "Ba₂ZrO₄ ends, before relaxing and in one cell of its face, in BaO, ZrO₂ at 2.1 Å", "V₂GaC ends, before relaxing and in one cell of its face, in V, C at 1.1 Å, V at 2.2 Å"], "other_endings": ["in the same DFT with V₂GaC ending in Ga, V at 2.1 Å, which ranks 0.58 J/m² behind: electron barrier 2.78 eV, hole barrier 1.83 eV, dipole +1.46 eV and work of separation 0.47 J/m², with a bare work function of 4.37 eV for V₂GaC and Ga–O nearest across (its joined cell's furthest atom, of O, moved 0.20 Å)"], "bonding": "shortest distance across 2.05 Å (V–O, the film's atom first); contacts within 1.17 times their covalent radii and 0.7 Å of both atoms' shortest: V–O 6.9 per nm² at 2.05–2.12 Å, V–Ba 4.6 per nm² at 3.08–3.55 Å", "structure": {"cell_A": [[4.182, 4.182, 0.0], [-12.545, 8.363, 0.0], [0.0, 0.0, 44.8]], "symbols": "O Ba Zr O O Ba O O Ba Zr O O Ba O O Ba Zr O O Ba O O Ba Zr O O Ba O O Ba Zr O O Ba O O Ba Zr O O Ba O O Ba Zr O O Ba O O Ba Zr O O Ba O O Ba Zr O O Ba O O Ba Zr O O Ba O O Ba Zr O O Ba O O Ba Zr O O Ba O O Ba Zr O O Ba O O Ba Zr O O Ba O O Ba Zr O O Ba O Ga V C V Ga V C V Ga V C V Ga V C V Ga V C V Ga V C V Ga V C V Ga V C V Ga V C V Ga V C V Ga V C V Ga V C V Ga V C V Ga V C V Ga V C V Ga V C V Ga V C V Ga V C V Ga V C V Ga V C V Ga V C V Ga V C V Ga V C V Ga V C V", "substrate_atoms": 105, "positions_from_the_learned_potential_A": [[-8.37, 8.37, 7.03], [-6.27, 10.46, 7.15], [-8.37, 8.37, 9.09], [-6.28, 8.36, 9.1], [-8.37, 10.46, 9.1], [-6.28, 10.45, 11.1], [-8.37, 8.37, 11.24], [-6.27, 10.45, 13.71], [-8.36, 8.36, 13.84], [-6.27, 10.45, 15.82], [-8.36, 10.45, 15.82], [-6.27, 8.36, 15.82], [-8.36, 8.36, 17.81], [-6.27, 10.45, 17.94], [-8.19, 8.26, 20.49], [-6.33, 10.49, 20.53], [-8.37, 8.37, 22.6], [-6.21, 8.34, 22.7], [-8.33, 10.45, 22.48], [-6.39, 10.56, 24.59], [-8.56, 8.45, 24.7], [-4.19, 4.19, 7.03], [-2.09, 6.28, 7.15], [-4.18, 4.18, 9.09], [-2.1, 4.18, 9.1], [-4.19, 6.27, 9.1], [-2.09, 6.27, 11.1], [-4.19, 4.19, 11.24], [-2.09, 6.27, 13.71], [-4.18, 4.18, 13.84], [-2.09, 6.27, 15.82], [-4.18, 6.27, 15.82], [-2.09, 4.18, 15.82], [-4.18, 4.18, 17.81], [-2.09, 6.27, 17.94], [-4.26, 4.24, 20.52], [-2.02, 6.19, 20.51], [-4.19, 4.18, 22.47], [-2.14, 4.18, 22.66], [-4.18, 6.26, 22.83], [-1.98, 6.16, 24.5], [-4.18, 3.99, 25.65], [-4.19, 8.37, 7.03], [-6.27, 6.28, 7.15], [-4.18, 8.37, 9.09], [-2.1, 8.36, 9.1], [-8.37, 6.27, 9.1], [-6.28, 6.27, 11.1], [-4.19, 8.37, 11.24], [-6.27, 6.27, 13.71], [-4.18, 8.36, 13.84], [-6.27, 6.27, 15.82], [-8.36, 6.27, 15.82], [-6.27, 4.18, 15.82], [-4.18, 8.36, 17.81], [-6.27, 6.27, 17.94], [-4.12, 8.27, 20.51], [-6.34, 6.34, 20.5], [-4.17, 8.34, 22.46], [-2.1, 8.35, 22.83], [-8.34, 6.21, 22.66], [-6.35, 6.35, 24.48], [-4.42, 8.41, 25.75], [4.17, 4.19, 7.03], [-10.45, 10.46, 7.15], [-0.0, 0.0, 9.09], [-10.46, 8.36, 9.1], [-0.01, 2.09, 9.1], [2.09, 2.09, 11.1], [-0.01, 0.01, 11.24], [2.09, 2.09, 13.71], [0.0, 0.0, 13.84], [2.09, 2.09, 15.82], [-0.0, 2.09, 15.82], [-10.45, 8.36, 15.82], [0.0, 0.0, 17.81], [2.09, 2.09, 17.94], [-8.39, 12.52, 20.4], [-10.43, 10.47, 20.49], [-12.53, 8.38, 22.51], [-10.42, 8.36, 22.37], [0.01, 2.11, 22.37], [-10.46, 10.45, 24.32], [-12.36, 8.55, 24.58], [-0.01, 4.19, 7.03], [-2.09, 2.09, 7.15], [-0.0, 4.18, 9.09], [2.09, 4.18, 9.1], [-0.01, 6.27, 9.1], [-2.09, 2.09, 11.1], [-0.01, 4.19, 11.24], [-2.09, 2.09, 13.71], [-0.0, 4.18, 13.84], [-2.09, 2.09, 15.82], [0.0, 6.27, 15.82], [2.09, 4.18, 15.82], [-0.0, 4.18, 17.81], [-2.09, 2.09, 17.94], [-0.1, 4.34, 20.49], [-2.04, 2.03, 20.53], [0.01, 4.16, 22.6], [2.1, 4.21, 22.49], [-0.02, 6.32, 22.69], [-1.99, 1.98, 24.6], [0.09, 3.98, 24.7], [1.87, 4.21, 37.77], [-1.85, 1.65, 35.68], [0.71, 5.37, 34.58], [1.87, 4.2, 33.47], [-1.81, 1.61, 31.36], [1.83, 4.14, 29.2], [0.67, 5.37, 28.13], [-1.87, 1.68, 27.19], [-0.22, 2.12, 37.77], [0.24, 3.74, 35.68], [-1.38, 3.27, 34.58], [-0.22, 2.11, 33.47], [0.25, 3.73, 31.35], [-0.16, 2.15, 29.19], [-1.38, 3.32, 28.12], [0.18, 3.84, 26.81], [-7.89, 11.88, 37.77], [0.94, 0.96, 35.68], [-0.69, 0.49, 34.58], [-7.88, 11.86, 33.47], [0.96, 0.96, 31.34], [-7.88, 11.87, 29.25], [-0.7, 0.5, 28.18], [0.83, 0.84, 26.96], [-7.19, 9.09, 37.77], [-6.73, 10.71, 35.68], [-8.35, 10.24, 34.58], [-7.19, 9.08, 33.47], [-6.73, 10.71, 31.36], [-7.24, 9.05, 29.25], [-8.38, 10.21, 28.09], [-6.71, 10.68, 27.19], [-9.98, 9.79, 37.77], [3.03, 3.05, 35.68], [1.4, 2.58, 34.58], [-9.97, 9.77, 33.47], [3.02, 3.02, 31.34], [-10.0, 9.77, 29.14], [1.38, 2.57, 27.92], [3.09, 3.11, 27.07], [-9.28, 7.0, 37.77], [-8.82, 8.62, 35.68], [-10.44, 8.15, 34.58], [-9.28, 6.99, 33.47], [-8.84, 8.64, 31.35], [-9.26, 7.05, 29.24], [-10.41, 8.18, 28.04], [-8.72, 8.56, 26.81], [-4.4, 8.39, 37.77], [-8.12, 5.84, 35.68], [-5.57, 9.55, 34.58], [-4.4, 8.38, 33.47], [-8.12, 5.87, 31.39], [-4.39, 8.38, 29.39], [-5.55, 9.55, 28.27], [-8.16, 5.71, 27.13], [-6.49, 6.3, 37.77], [-6.03, 7.93, 35.68], [-7.66, 7.46, 34.58], [-6.49, 6.29, 33.47], [-6.06, 7.91, 31.39], [-6.52, 6.32, 29.27], [-7.64, 7.45, 28.08], [-5.91, 7.97, 27.14], [-1.61, 7.7, 37.77], [-5.34, 5.14, 35.68], [-6.96, 4.67, 34.58], [-1.61, 7.68, 33.47], [-5.34, 5.14, 31.39], [-1.66, 7.65, 29.35], [-6.93, 4.68, 28.24], [-5.22, 5.03, 27.15], [-0.92, 4.91, 37.77], [-0.46, 6.53, 35.68], [-2.08, 6.06, 34.58], [-0.91, 4.9, 33.47], [-0.44, 6.49, 31.39], [-0.91, 4.89, 29.23], [-2.08, 6.08, 28.13], [-0.41, 6.7, 27.15], [-3.7, 5.61, 37.77], [-3.25, 7.23, 35.68], [-4.87, 6.76, 34.58], [-3.7, 5.59, 33.47], [-3.23, 7.22, 31.43], [-3.66, 5.64, 29.35], [-4.87, 6.74, 28.24], [-3.34, 7.33, 27.15], [-3.01, 2.82, 37.77], [-2.55, 4.44, 35.68], [-4.17, 3.97, 34.58], [-3.0, 2.8, 33.47], [-2.5, 4.43, 31.39], [-2.97, 2.78, 29.33], [-4.18, 3.99, 28.4], [-2.71, 4.42, 27.14]], "relaxed_positions_A": [[-8.37, 8.37, 7.03], [-6.27, 10.46, 7.15], [-8.37, 8.37, 9.09], [-6.28, 8.36, 9.1], [-8.37, 10.46, 9.1], [-6.28, 10.45, 11.1], [-8.37, 8.37, 11.24], [-6.27, 10.45, 13.71], [-8.36, 8.36, 13.84], [-6.27, 10.45, 15.82], [-8.36, 10.45, 15.82], [-6.27, 8.36, 15.82], [-8.36, 8.36, 17.81], [-6.27, 10.45, 17.94], [-8.09, 8.27, 20.36], [-6.29, 10.49, 20.55], [-8.36, 8.41, 22.54], [-6.14, 8.38, 22.65], [-8.31, 10.48, 22.41], [-6.41, 10.67, 24.7], [-8.5, 8.36, 24.49], [-4.19, 4.19, 7.03], [-2.09, 6.28, 7.15], [-4.18, 4.18, 9.09], [-2.1, 4.18, 9.1], [-4.19, 6.27, 9.1], [-2.09, 6.27, 11.1], [-4.19, 4.19, 11.24], [-2.09, 6.27, 13.71], [-4.18, 4.18, 13.84], [-2.09, 6.27, 15.82], [-4.18, 6.27, 15.82], [-2.09, 4.18, 15.82], [-4.18, 4.18, 17.81], [-2.09, 6.27, 17.94], [-4.3, 4.33, 20.49], [-1.98, 6.22, 20.55], [-4.18, 4.25, 22.44], [-2.14, 4.27, 22.56], [-4.14, 6.31, 22.94], [-1.83, 6.15, 24.69], [-4.25, 3.85, 26.22], [-4.19, 8.37, 7.03], [-6.27, 6.28, 7.15], [-4.18, 8.37, 9.09], [-2.1, 8.36, 9.1], [-8.37, 6.27, 9.1], [-6.28, 6.27, 11.1], [-4.19, 8.37, 11.24], [-6.27, 6.27, 13.71], [-4.18, 8.36, 13.84], [-6.27, 6.27, 15.82], [-8.36, 6.27, 15.82], [-6.27, 4.18, 15.82], [-4.18, 8.36, 17.81], [-6.27, 6.27, 17.94], [-4.03, 8.23, 20.48], [-6.32, 6.38, 20.55], [-4.11, 8.36, 22.43], [-2.06, 8.4, 22.94], [-8.27, 6.22, 22.56], [-6.37, 6.51, 24.65], [-4.57, 8.35, 26.31], [4.17, 4.19, 7.03], [-10.45, 10.46, 7.15], [-0.0, 0.0, 9.09], [-10.46, 8.36, 9.1], [-0.01, 2.09, 9.1], [2.09, 2.09, 11.1], [-0.01, 0.01, 11.24], [2.09, 2.09, 13.71], [0.0, 0.0, 13.84], [2.09, 2.09, 15.82], [0.0, 2.09, 15.82], [-10.45, 8.36, 15.82], [0.0, 0.0, 17.81], [2.09, 2.09, 17.94], [-8.39, 12.52, 20.28], [-10.41, 10.51, 20.52], [-12.5, 8.41, 22.42], [-10.39, 8.38, 22.22], [0.02, 2.15, 22.23], [-10.42, 10.48, 24.62], [-12.32, 8.58, 24.38], [-0.01, 4.19, 7.03], [-2.09, 2.09, 7.15], [-0.0, 4.18, 9.09], [2.09, 4.18, 9.1], [-0.01, 6.27, 9.1], [-2.09, 2.09, 11.1], [-0.01, 4.19, 11.24], [-2.09, 2.09, 13.71], [0.0, 4.18, 13.84], [-2.09, 2.09, 15.82], [0.0, 6.27, 15.82], [2.09, 4.18, 15.82], [0.0, 4.18, 17.81], [-2.09, 2.09, 17.94], [-0.09, 4.44, 20.37], [-2.05, 2.07, 20.55], [0.05, 4.19, 22.54], [2.12, 4.23, 22.42], [0.02, 6.39, 22.65], [-1.87, 1.96, 24.7], [0.0, 4.04, 24.5], [1.8, 4.15, 38.32], [-1.92, 1.6, 36.24], [0.64, 5.31, 35.13], [1.81, 4.14, 34.02], [-1.89, 1.56, 31.95], [1.78, 4.13, 29.86], [0.62, 5.31, 28.72], [-1.9, 1.57, 27.75], [-0.29, 2.06, 38.32], [0.17, 3.69, 36.24], [-1.45, 3.22, 35.13], [-0.28, 2.05, 34.02], [0.19, 3.67, 31.94], [-0.28, 2.07, 29.85], [-1.46, 3.24, 28.71], [0.16, 3.71, 27.6], [-7.95, 11.82, 38.32], [0.87, 0.9, 36.24], [-0.75, 0.43, 35.13], [-7.95, 11.81, 34.02], [0.89, 0.88, 31.95], [-7.94, 11.8, 29.89], [-0.75, 0.42, 28.79], [0.84, 0.88, 27.68], [-7.26, 9.03, 38.32], [-6.8, 10.66, 36.24], [-8.42, 10.19, 35.13], [-7.25, 9.02, 34.02], [-6.76, 10.62, 31.95], [-7.26, 8.99, 29.85], [-8.44, 10.16, 28.76], [-6.84, 10.69, 27.77], [-10.04, 9.73, 38.32], [2.96, 2.99, 36.24], [1.34, 2.52, 35.13], [-10.04, 9.72, 34.02], [2.98, 2.96, 31.95], [-10.05, 9.72, 29.85], [1.32, 2.52, 28.7], [2.97, 3.01, 27.72], [-9.35, 6.94, 38.32], [-8.89, 8.56, 36.24], [-10.51, 8.1, 35.13], [-9.34, 6.93, 34.02], [-8.87, 8.54, 31.94], [-9.32, 6.93, 29.84], [-10.49, 8.12, 28.75], [-8.87, 8.56, 27.63], [-4.47, 8.34, 38.32], [-8.19, 5.78, 36.24], [-5.63, 9.49, 35.13], [-4.47, 8.32, 34.02], [-8.15, 5.75, 31.94], [-4.46, 8.31, 29.86], [-5.64, 9.5, 28.76], [-8.23, 5.71, 27.63], [-6.56, 6.24, 38.32], [-6.1, 7.87, 36.24], [-7.72, 7.4, 35.13], [-6.56, 6.23, 34.02], [-6.07, 7.82, 31.94], [-6.56, 6.23, 29.79], [-7.72, 7.39, 28.7], [-6.05, 7.91, 27.66], [-1.68, 7.64, 38.32], [-5.4, 5.08, 36.24], [-7.03, 4.61, 35.13], [-1.68, 7.62, 34.02], [-5.38, 5.06, 31.93], [-1.72, 7.61, 29.84], [-7.01, 4.61, 28.7], [-5.3, 4.96, 27.61], [-0.98, 4.85, 38.32], [-0.52, 6.47, 36.24], [-2.15, 6.0, 35.13], [-0.98, 4.84, 34.02], [-0.51, 6.44, 31.94], [-0.99, 4.84, 29.81], [-2.16, 6.0, 28.65], [-0.48, 6.57, 27.67], [-3.77, 5.55, 38.32], [-3.31, 7.17, 36.24], [-4.93, 6.7, 35.13], [-3.77, 5.53, 34.02], [-3.29, 7.15, 31.95], [-3.75, 5.57, 29.84], [-4.94, 6.67, 28.7], [-3.39, 7.23, 27.63], [-3.07, 2.76, 38.32], [-2.62, 4.38, 36.24], [-4.24, 3.91, 35.13], [-3.07, 2.75, 34.02], [-2.59, 4.37, 31.94], [-3.06, 2.74, 29.88], [-4.24, 3.91, 28.86], [-2.74, 4.34, 27.63]], "largest_force_eV_per_A": 0.052}, "notes_on_the_results": {"warnings": ["The slab of Ba₂ZrO₄ carries a field, by which its levels are put 0.31 eV lower at the interface than in its middle. The values are less sure for that.", "The joined cell has rearranged, moving an atom of O in Ba₂ZrO₄ by 1.7 Å, and another search could end elsewhere.", "The crystals have begun to react or mix, and the values include that. These atoms have lost at least half of their shortest bonds to their own crystal, and are bonded to the other: 2 O of Ba₂ZrO₄ (from Zr to V).", "Relaxation hadn't settled in the joined cell (0.05 eV/Å)."]}, "run_times": ["structure search with the learned potential PET-MAD and D3 (201 atoms): 306 s on 16 vCPUs (AMD EPYC).", "r²SCAN+rVV10 potentials and edges of a bulk crystal in our DFT code (7 atoms): 8 s on 16 vCPUs (AMD EPYC).", "HSE06 band edges of a bulk crystal in our DFT code (7 atoms): 9 s on 16 vCPUs (AMD EPYC).", "r²SCAN+rVV10 relaxation of a slab in our DFT code, 3 runs (201 atoms): 11,818 to 19,654 s each on 16 vCPUs (Intel Xeon).", "r²SCAN+rVV10 single point of a slab in our DFT code (201 atoms): 1,743 s on 60 vCPUs (Intel Xeon).", "r²SCAN+rVV10 relaxation of a slab in our DFT code, 4 runs (96 to 201 atoms): 122 to 2,824 s each on 16 vCPUs (AMD EPYC, Intel Xeon).", "r²SCAN+rVV10 single point of a slab in our DFT code, 3 runs (96 to 105 atoms): 88 to 117 s each on 16 vCPUs (Intel Xeon).", "r²SCAN+rVV10 single point of a slab in our DFT code (201 atoms): 251 s on 60 vCPUs (Intel Xeon)."]}